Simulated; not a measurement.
{"series": "Local modes of v_N–H_i in cubic BN, by charge", "what_changes": "the charge", "about": "These values are gathered from the members' own records, and the series may have further members that aren't given here. A pair of members is compared in the methods that have both. The methods disagree on it if two put it in opposite orders, each by more than any stated margin, and it's otherwise too close to tell if one is within that margin. Signs are counted likewise. A percentage is null where the mean size is within the margin. Agreement between methods doesn't show that they're right.", "quantities": [{"quantity": "the harmonic wavenumber of the highest local vibrational mode of the defect's light atoms and their neighbours, in cm⁻¹", "methods_and_checks": ["Plane-wave PAW DFT in VASP, by finite displacements, in cells of 64 to 224 sites. Each method relaxes the defect itself, on one fixed lattice. A mode counts as local only outside the host's phonon bands, so a defect with none may still vibrate faster than one whose mode lies in a gap between them. Another method's value is for the mode that is highest in r²SCAN, though it may not be that method's own highest. It's r²SCAN's value times their ratio, which may be from a smaller cell or fewer k-points. A small v is a vacancy. For modes of H, r²SCAN passed a check against 43 measured lines, mostly stretches, in Si, Ge, III–V and II–VI compounds and oxides. Taking the anharmonic fundamental where one is given, it was 3.3% off on average and 12% at worst, and its changes between defects in one host were 15% off, with the right sign in all 61 that were over 3%. Ten of those stretches have only a harmonic value, which was 5% too high on average. With the same anharmonic shifts, HSE06 was about 4% off (mostly too high), PBEsol 6% (mostly too low) and RPBE 3%."], "members": [{"member": "0", "note": "In r²SCAN it lies 146% above the host's phonon bands. The light atom with the largest share is H (93%), which is nearest to B at 1.10 Å.", "r²SCAN": 3234.0, "HSE06": 3230.0, "PBEsol": 3100.0, "RPBE": 3180.0}, {"member": "+1", "note": "In r²SCAN it lies 67% above the host's phonon bands. The light atom with the largest share is H (93%), which is nearest to B at 1.22 Å.", "r²SCAN": 2194.0, "HSE06": 2192.0, "PBEsol": 2072.0, "RPBE": 2153.0}, {"member": "+2", "note": "In r²SCAN it lies 1% above the host's phonon bands, but so near them that the longest longitudinal optical waves, which the cell lacks, may reach it. The light atom with the largest share is H (34%), which is nearest to B at 1.45 Å. The H is substitutional.", "r²SCAN": 1331.0, "HSE06": 1350.0}], "agreement": {"margin": 10.0, "all methods": {"on_each_member's_sign": {"agree": 3, "disagree": 0}, "on_each_pair's_order": {"agree": 3, "disagree": 0}}, "HSE06 against r²SCAN": {"on_each_member's_sign": {"agree": 3, "disagree": 0}, "on_each_pair's_order": {"agree": 3, "disagree": 0}, "mean_difference": 4.33, "mean_absolute_difference_as_percent_of_the_mean_size": 0.4, "mean_absolute_difference_in_changes_between_members_as_percent_of_their_mean_size": 1.2}, "PBEsol against r²SCAN": {"on_each_member's_sign": {"agree": 2, "disagree": 0}, "on_each_pair's_order": {"agree": 1, "disagree": 0}, "mean_difference": -128.0, "mean_absolute_difference_as_percent_of_the_mean_size": 4.7, "mean_absolute_difference_in_changes_between_members_as_percent_of_their_mean_size": 1.2}, "RPBE against r²SCAN": {"on_each_member's_sign": {"agree": 2, "disagree": 0}, "on_each_pair's_order": {"agree": 1, "disagree": 0}, "mean_difference": -47.5, "mean_absolute_difference_as_percent_of_the_mean_size": 1.8, "mean_absolute_difference_in_changes_between_members_as_percent_of_their_mean_size": 1.2}}}]}